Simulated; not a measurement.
{"formula": "Ba5Sn2Te2", "space_group": "Cmce", "property": "effective masses", "method": {"name": "r²SCAN+rVV10 without spin–orbit coupling or phonons, as the bare bands' conductivity masses, averaged over each edge's carriers at 300 K", "program": "The DFT code and BoltzTraP2 26.3.1", "known_error": "In our tests against HSE06 with spin–orbit coupling, r²SCAN's mean masses were 8% off for the electrons of 12 semiconductors and 13% off for the holes of nine, which were mostly too light."}, "notes": ["A carrier's mass is the harmonic mean over directions.", "The distance to the next band is the least at one k-point, among the states within 0.1 eV of the edge.", "Spin–orbit coupling splits a degenerate valence top, and can make the holes' density-of-states mass lighter.", "Values are capped at 50 mₑ. A heavier mass is only rough, and the interpolation's noise can make it far too light.", "Coordinates of k are in the reciprocal axes of the conventional cell.", "The remaining notes are on the crystal's structure and ground state.", "Without spin–orbit coupling, a narrow gap in r²SCAN+rVV10 of a compound of Sb, Te, Hg or Tl can be too wide as well as too narrow."], "structure": {"cell": {"a": 17.668, "b": 9.13, "c": 9.142}, "sites": [["Ba", "4a", 0, 0, 0], ["Ba", "16g", 0.1373, 0.1723, 0.331], ["Sn", "8f", 0, 0.1161, 0.6157], ["Te", "8d", 0.203, 0, 0]], "relaxed_in": "r²SCAN+rVV10", "starting_structure": "a guess, made by putting other elements into another crystal's structure, and relaxing or resizing it with learned potentials"}, "values": {"electron_mass_mₑ": 1.3, "electron_masses_by_direction_mₑ": {"along b": 0.92, "along c": 1.3, "along a": 2.7}, "electron_density_of_states_mass_mₑ": 3.5, "effective_density_of_conduction_states_at_300_K_per_cm3": 1.6e+20, "conduction_bottom_at": "near k = (0, 0.53, 0.42)", "distance_to_the_next_conduction_band_eV": 0.0, "hole_mass_mₑ": 0.53, "hole_masses_by_direction_mₑ": {"along c": 0.35, "along b": 0.36, "along a": "over 50"}, "hole_density_of_states_mass_mₑ": 2.2, "effective_density_of_valence_states_at_300_K_per_cm3": 8.5e+19, "valence_top_at": "zone-boundary point k = (0.5, 0.5, 0.5)", "distance_to_the_next_valence_band_eV": 0.0}, "ground_state": {"method": "r²SCAN+rVV10", "program": "dft", "energy_above_hull_meV_per_atom": 0, "magnetic_order": "none"}, "notes_on_the_results": {"notes": ["Holes, whose edge lies at the zone-boundary point k = (0.5, 0.5, 0.5): 0.35 mₑ along c, 0.36 along b and 99 along a, with a harmonic mean of 0.53. Their density-of-states mass, with all bands and valleys, is 2.25 mₑ. Two bands meet at the edge, to within 5 meV."]}, "run_times": {"this_property": ["r²SCAN+rVV10 single point with band energies, 7 runs (18 atoms, 36 k-points): from 11 s (bands at 24 k-points) to 1.9 min (bands at 320 k-points) on 16 vCPUs, summing to 5.8 min.", "BoltzTraP2, band interpolation and Boltzmann transport (18 atoms, 8 bands, 642 irreducible k-points): 10 s on 4 vCPUs (Intel Xeon).", "Together these used 93 vCPU-minutes."]}}